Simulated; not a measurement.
{"formula": "Ba3GaO4F", "space_group": "I4/mcm", "property": "infrared spectrum", "method": {"name": "r²SCAN, from the harmonic vibrations at Γ and the Born charges", "program": "dft", "known_error": "In our tests of r²SCAN on 200 measured infrared and Raman lines of 41 crystals, half of the frequencies were within 1.6% and nine in ten within 7%, soft ones worst, but no intensity was compared with a measurement."}, "notes": ["By symmetry, the optical modes are 3A1g + 2B1g + 4B2g + 6Eg, seen in Raman spectra alone; 5A2u + 8Eu, seen in infrared spectra alone; and 2A1u + 3A2g + 3B1u + B2u, seen in neither.", "Only a few kinds of bond are examined in naming a mode's motion, so it may also stretch others.", "The lines are at their harmonic, transverse frequencies. Stability away from Γ wasn't calculated. Intensities are areas, averaged over directions and for a mole of the formula as it's written. A relative one has the largest as 100, and is null where symmetry forbids the line. Brackets give the direction of the field that is absorbed. Only the main shares of the kinetic energy are given.", "The remaining notes are on the crystal's structure and ground state.", "The gap in r²SCAN is typically 20 to 30% too narrow, by our tests."], "values": {"infrared_active_lines": 13, "strongest_line_cm-1": 568, "its_intensity_km_per_mol": 945, "total_intensity_km_per_mol": 5097, "highest_polar_longitudinal_frequency_cm-1": 645, "lines": [{"frequency_cm-1": 38, "symmetry": "Eg", "relative_intensity": null, "raman_active": true, "kinetic_energy": "Ba 95%"}, {"frequency_cm-1": 55, "symmetry": "A2g", "relative_intensity": null, "raman_active": false, "kinetic_energy": "Ba 70%, O 30%"}, {"frequency_cm-1": 58, "symmetry": "Eu (⊥ c)", "relative_intensity": 22, "raman_active": false, "kinetic_energy": "Ba 88%"}, {"frequency_cm-1": 79, "symmetry": "Eg", "relative_intensity": null, "raman_active": true, "kinetic_energy": "Ba 59%, Ga 26%"}, {"frequency_cm-1": 97, "symmetry": "B1u", "relative_intensity": null, "raman_active": false, "kinetic_energy": "Ba 100%"}, {"frequency_cm-1": 98, "symmetry": "B1g", "relative_intensity": null, "raman_active": true, "kinetic_energy": "Ba 99%"}, {"frequency_cm-1": 99, "symmetry": "A2u (∥ c)", "relative_intensity": 15, "raman_active": false, "kinetic_energy": "Ba 71%, F 18%"}, {"frequency_cm-1": 99, "symmetry": "B2u", "relative_intensity": null, "raman_active": false, "kinetic_energy": "O 100%", "motion": "turns GaO₄ groups"}, {"frequency_cm-1": 110, "symmetry": "A2g", "relative_intensity": null, "raman_active": false, "kinetic_energy": "O 52%, Ba 48%"}, {"frequency_cm-1": 122, "symmetry": "A1g", "relative_intensity": null, "raman_active": true, "kinetic_energy": "Ba 100%"}, {"frequency_cm-1": 124, "symmetry": "Eu (⊥ c)", "relative_intensity": 15, "raman_active": false, "kinetic_energy": "Ba 61%, Ga 21%, O 17%"}, {"frequency_cm-1": 130, "symmetry": "A1u", "relative_intensity": null, "raman_active": false, "kinetic_energy": "F 88%"}, {"frequency_cm-1": 130, "symmetry": "Eg", "relative_intensity": null, "raman_active": true, "kinetic_energy": "O 43%, Ba 40%, Ga 17%"}, {"frequency_cm-1": 135, "symmetry": "Eu (⊥ c)", "relative_intensity": 79, "raman_active": false, "kinetic_energy": "Ba 65%, O 21%"}, {"frequency_cm-1": 136, "symmetry": "B2g", "relative_intensity": null, "raman_active": true, "kinetic_energy": "Ba 64%, Ga 25%"}, {"frequency_cm-1": 145, "symmetry": "A2u (∥ c)", "relative_intensity": 2, "raman_active": false, "kinetic_energy": "F 78%"}, {"frequency_cm-1": 167, "symmetry": "Eu (⊥ c)", "relative_intensity": 6, "raman_active": false, "kinetic_energy": "O 92%", "motion": "turns GaO₄ groups"}, {"frequency_cm-1": 169, "symmetry": "A2u (∥ c)", "relative_intensity": 66, "raman_active": false, "kinetic_energy": "O 43%, Ba 42%"}, {"frequency_cm-1": 177, "symmetry": "A2g", "relative_intensity": null, "raman_active": false, "kinetic_energy": "Ba 82%, O 18%"}, {"frequency_cm-1": 195, "symmetry": "Eg", "relative_intensity": null, "raman_active": true, "kinetic_energy": "O 79%, Ga 20%", "motion": "turns GaO₄ groups"}, {"frequency_cm-1": 208, "symmetry": "B2g", "relative_intensity": null, "raman_active": true, "kinetic_energy": "Ga 35%, Ba 34%, O 31%", "motion": "shifts GaO₄ groups"}, {"frequency_cm-1": 211, "symmetry": "B1g", "relative_intensity": null, "raman_active": true, "kinetic_energy": "O 99%", "motion": "bends GaO₄ groups"}, {"frequency_cm-1": 261, "symmetry": "Eu (⊥ c)", "relative_intensity": 57, "raman_active": false, "kinetic_energy": "F 83%"}, {"frequency_cm-1": 263, "symmetry": "B1u", "relative_intensity": null, "raman_active": false, "kinetic_energy": "O 100%", "motion": "bends GaO₄ groups"}, {"frequency_cm-1": 264, "symmetry": "Eu (⊥ c)", "relative_intensity": 21, "raman_active": false, "kinetic_energy": "F 67%, O 19%"}, {"frequency_cm-1": 305, "symmetry": "A2u (∥ c)", "relative_intensity": 36, "raman_active": false, "kinetic_energy": "O 54%, Ga 43%", "motion": "bends GaO₄ groups"}, {"frequency_cm-1": 307, "symmetry": "A1u", "relative_intensity": null, "raman_active": false, "kinetic_energy": "O 88%", "motion": "bends GaO₄ groups"}, {"frequency_cm-1": 311, "symmetry": "Eu (⊥ c)", "relative_intensity": 47, "raman_active": false, "kinetic_energy": "O 39%, F 38%, Ga 22%"}, {"frequency_cm-1": 324, "symmetry": "Eg", "relative_intensity": null, "raman_active": true, "kinetic_energy": "O 76%, Ga 20%", "motion": "bends GaO₄ groups"}, {"frequency_cm-1": 359, "symmetry": "B2g", "relative_intensity": null, "raman_active": true, "kinetic_energy": "O 71%, Ga 27%", "motion": "bends GaO₄ groups"}, {"frequency_cm-1": 362, "symmetry": "A1g", "relative_intensity": null, "raman_active": true, "kinetic_energy": "O 100%", "motion": "bends GaO₄ groups"}, {"frequency_cm-1": 537, "symmetry": "Eg", "relative_intensity": null, "raman_active": true, "kinetic_energy": "O 84%, Ga 16%", "motion": "stretches Ga–O antisymmetrically"}, {"frequency_cm-1": 568, "symmetry": "Eu (⊥ c)", "relative_intensity": 100, "raman_active": false, "kinetic_energy": "O 88%", "motion": "stretches Ga–O antisymmetrically"}, {"frequency_cm-1": 573, "symmetry": "A2u (∥ c)", "relative_intensity": 74, "raman_active": false, "kinetic_energy": "O 83%, Ga 17%", "motion": "stretches Ga–O antisymmetrically"}, {"frequency_cm-1": 588, "symmetry": "B2g", "relative_intensity": null, "raman_active": true, "kinetic_energy": "O 87%", "motion": "stretches Ga–O antisymmetrically"}, {"frequency_cm-1": 633, "symmetry": "A1g", "relative_intensity": null, "raman_active": true, "kinetic_energy": "O 100%", "motion": "stretches Ga–O symmetrically"}, {"frequency_cm-1": 633, "symmetry": "B1u", "relative_intensity": null, "raman_active": false, "kinetic_energy": "O 100%", "motion": "stretches Ga–O symmetrically"}]}, "structure": {"cell": {"a": 7.231, "c": 11.728}, "sites": [["Ba", "4a", 0, 0, 0.25], ["Ba", "8h", 0.1687, 0.6687, 0], ["Ga", "4b", 0, 0.5, 0.25], ["O", "16l", 0.1413, 0.6413, 0.351], ["F", "4c", 0, 0, 0]], "relaxed_in": "r²SCAN", "starting_structure": "a guess, made by putting other elements into another crystal's structure, and relaxing or resizing it with learned potentials"}, "ground_state": {"method": "r²SCAN", "program": "dft", "energy_above_hull_meV_per_atom": 0, "magnetic_order": "none"}, "notes_on_the_results": {"notes": ["The Born charges, as means over directions and each element's atoms, are 2.71 for Ba, 2.59 for Ga, −2.31 for O and −1.46 for F."]}, "run_times": {"this_property": ["r²SCAN DFPT Γ-point phonons, permittivity and Born charges with their ground state (18 atoms, 32 k-points, further k-points of its own for the field's response): 29 s on 16 vCPUs (AMD EPYC)."]}}